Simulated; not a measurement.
{"series": "Single impacts of H at 25 eV on bare amorphous InGaZnO₄, along the normal", "what_changes": "the aim", "about": "These values are gathered from the members' own records, and the series may have further members that aren't given here. A pair of members is compared in the methods that have both. The methods disagree on it if two put it in opposite orders, each by more than any stated margin, and it's otherwise too close to tell if one is within that margin. Signs are counted likewise. A percentage is null where the mean size is within the margin. Agreement between methods doesn't show that they're right.", "quantities": [{"quantity": "the greatest kinetic energy of any of the slab's atoms, in eV", "methods_and_checks": ["Each value is from one trajectory of a neutral atom into a slab at rest, by Born–Oppenheimer dynamics in VASP in the functional that is named. It hasn't been checked against measurements."], "members": [{"member": "a point 0.1 Å from the highest In atom", "note": "Its own record lists a doubt.", "r²SCAN": 0.84}, {"member": "point 1 of an evenly scattered sequence", "note": "Its own record lists a doubt.", "r²SCAN": 0.2}]}, {"quantity": "the potential energy at the step with the greatest force on the projectile, in eV", "methods_and_checks": ["Single points in VASP on structures from one r²SCAN trajectory for each member, counted from the slab at rest and the projectile far away. All the methods share those structures, and what an impact leaves is partly chance, so their agreement doesn't make a jump between members a trend. No such energy has been checked against a measurement."], "members": [{"member": "a point 0.1 Å from the highest In atom", "note": "Its own record lists a doubt.", "r²SCAN": 24.65, "r²SCAN+rVV10": 24.61, "PBEsol": 24.16, "RPBE": 24.79}, {"member": "point 1 of an evenly scattered sequence", "note": "Its own record lists a doubt.", "r²SCAN": 3.68, "r²SCAN+rVV10": 3.62, "PBEsol": 3.21, "RPBE": 3.83}], "agreement": {"margin": 0.2, "all methods": {"on_each_member's_sign": {"agree": 2, "disagree": 0}, "on_each_pair's_order": {"agree": 1, "disagree": 0}}, "r²SCAN+rVV10 against r²SCAN": {"on_each_member's_sign": {"agree": 2, "disagree": 0}, "on_each_pair's_order": {"agree": 1, "disagree": 0}, "mean_difference": -0.05, "mean_absolute_difference_as_percent_of_the_mean_size": 0.4, "mean_absolute_difference_in_changes_between_members_as_percent_of_their_mean_size": 0.1}, "PBEsol against r²SCAN": {"on_each_member's_sign": {"agree": 2, "disagree": 0}, "on_each_pair's_order": {"agree": 1, "disagree": 0}, "mean_difference": -0.48, "mean_absolute_difference_as_percent_of_the_mean_size": 3.4, "mean_absolute_difference_in_changes_between_members_as_percent_of_their_mean_size": 0.1}, "RPBE against r²SCAN": {"on_each_member's_sign": {"agree": 2, "disagree": 0}, "on_each_pair's_order": {"agree": 1, "disagree": 0}, "mean_difference": 0.145, "mean_absolute_difference_as_percent_of_the_mean_size": 1.0, "mean_absolute_difference_in_changes_between_members_as_percent_of_their_mean_size": 0.0}}}]}